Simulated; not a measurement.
{"material": "Pm-3m TbMg(100) on Fm-3m MnS(100)", "family": "metals on semiconductors and insulators", "design": {"substrate": "MnS", "film": "TbMg", "fit": 1}, "method": "One abrupt interface between two stoichiometric slabs in vacuum, at 0 K, with the film strained to the substrate. Indices are on the axes of each space group's standard setting. Each crystal was relaxed beforehand in r²SCAN+rVV10 in VASP. The learned potential PET-MAD ranked its faces and endings, and with D3 chose the arrangement, and but for magnetic metals and some other magnets set the film's thinning and inner displacements and each slab's far face, which DFT holds as they are. r²SCAN+rVV10 in our DFT code (PAW, 480 eV, dipole correction) relaxed up to 6 Å on each side of the interface, and the same atoms of each slab alone, for up to three pairs of endings. The values are those of the pair with the highest work of separation less the cost of its two cuts, which is the potential's less what the bare slabs gain in DFT. Band edges are those of the unstrained bulk crystals in HSE06, plus any spin–orbit shift from r²SCAN in VASP, lined up by the atoms' potentials in each slab's middle, and followed to the interface along any field there.", "check_against_measurements": {"summary": "The barriers were compared with published measurements on 249 pairs, whatever face was measured and with a pair's two barriers related by its measured gap, and were 0.45 eV off for electrons and 0.53 for holes (root mean square), with the largest misses on wide gaps. Their differences between two substrates under one metal beat predicting none, though for electrons only narrowly without the gaps of over 5 eV, but those between two metals on one substrate didn't: they were 0.44 eV off against 0.38, though 70% of those measured at 0.2 eV or more had the right sign. The works were compared with those of 62 pairs, mostly from liquid drops on ceramics or glass and then raised by 28% (the median by which the solid metals' calculated surface energies exceed their liquids' measured surface tensions), and were 0.76 J/m² too high on average, most of all on nitrides, SiC and diamond, and their differences were worse than predicting none (1.04 against 0.54 J/m²). The dipole is unchecked. Where two metals' barriers were calculated to differ by 0.65 eV or more, the measured difference was typically a third of that, so a ranking of metals is the calculation's, and may not hold in real contacts. The 25 electron barriers that were calculated at 0.6 eV or less, with 1.5 eV or more for holes, were 0.5 eV too low on average. About a fifth of the library was added after this comparison: most of its magnets, ordered alloys and semimetals, every crystal of over 24 atoms, and those with Pr, Nd or a noble gas. Eleven electron barriers with those metals, seven of them Cr's, were then 0.77 eV off, or 0.43 without Cr on BN, which was 2.2 eV too low. Three more were stopped unfinished.", "properties": {"electron barrier": {"bar": "missed, with an error in a change of substrate of 0.63 eV, against a bar of 0.40 and 1.31 for predicting no change", "least_change_taken_as_resolved": "0.65 eV"}, "hole barrier": {"bar": "missed, with an error in a change of substrate of 0.80 eV, against a bar of 0.40 and 1.71 for predicting no change", "least_change_taken_as_resolved": "0.8 eV"}}, "failed": {"a barrier's change between two metals on one substrate": "an error of 0.44 eV, against a bar of 0.40 and 0.38 for predicting no change", "work of separation": "an error in a change of 1.04 J/m², against a bar of 0.45 and 0.54 for predicting no change"}}, "known_limit": "Against measurements of liquid metals on crystals with a gap, this method's works of separation did worse than predicting no change. They are those of ideal, clean faces, and can be many times the measured ones, above all on diamond, SiC and nitrides. Where our DFT code holds a lanthanide's 4f shell in the core, it uses pslibrary's PAW files with an added f projector. That projector was set by agreement with VASP, so a repeat in VASP isn't wholly independent. Our DFT code often warns that a k-mesh, which is shifted off Γ, lacks the crystal's symmetry. For 107 bulk crystals with that warning, the HSE06 gaps were within 0.1 eV of VASP's. Its effect on the slabs is untested.", "warnings": ["HSE06 can miss a magnet's gap by over 1 eV. It makes those of iron(III)'s and chromium(III)'s oxides too wide, and those of manganese(II)'s compounds too narrow.", "The 4f electrons of Tb are held in the core, as for a trivalent atom, by pslibrary's PAW files with an added f projector that was set by agreement with VASP.", "Nothing tests how far the two crystals would react in time, or whether this interface could be grown. Other faces, endings or oxygen contents can give very different values."], "substrate": {"formula": "MnS", "space_group": "Fm-3m", "lattice_lengths_A": [5.145, 5.145, 5.145], "face": "(100)", "cells_in_the_ending": 1, "outer_planes_before_relaxing": "Mn₂S₂, Mn₂S₂ at 2.6 Å", "on_the_relaxed_bare_face": "each element's outermost atom lies at a depth of 0.0 Å for S and 0.2 Å for Mn", "space_group_note": "The group is that without the spins. The cell was relaxed in a magnetic order of lower symmetry.", "hse06_gap_eV": 2.82, "r2scan_rvv10_gap_without_spin_orbit_coupling_eV": 1.64, "spin_orbit_coupling_included": false, "bare_ionisation_energy_eV": 5.33, "bare_electron_affinity_eV": 2.51}, "film": {"formula": "TbMg", "space_group": "Pm-3m", "lattice_lengths_A": [3.788, 3.788, 3.788], "face": "(100)", "cells_in_the_ending": 1, "outer_planes_before_relaxing": "Tb, Mg at 1.9 Å", "on_the_relaxed_bare_face": "each element's outermost atom lies at a depth of 0.0 Å for Tb and 1.9 Å for Mg", "note": "The lattice lengths are the unstrained crystal's, and the bare levels the strained film's.", "bare_work_function_eV": 2.91}, "fit": "2 cells of TbMg(100) on 1 of MnS(100), with [010] along [011], in 26.5 Å² and 44 atoms; the film is strained by −3.8% and −4.2% in the plane and +5.8% along its normal", "values": {"electron_barrier_eV": 1.04, "hole_barrier_eV": 1.78, "work_of_separation_J_per_m2": 1.96, "shortest_distance_across_A": 2.67, "interface_dipole_eV": -0.63}, "standard_errors": {}, "definitions": {"electron_barrier_eV": "The substrate's conduction edge less the Fermi level.", "hole_barrier_eV": "The Fermi level less the substrate's valence edge.", "work_of_separation_J_per_m2": "The energy to part the interface into two relaxed slabs, with the film still strained.", "shortest_distance_across_A": "The shortest distance between an atom of the substrate and one of the film.", "interface_dipole_eV": "How far joining raises the film's levels against the substrate's, from where a common vacuum level puts them."}, "search": ["the learned potential PET-MAD, with D3's dispersion, relaxed 32 placings of 2 pairs of endings, and has a work of separation of 1.74 J/m² for this one", "MnS ends, before relaxing and in one cell of its face, in Mn₂S₂, Mn₂S₂ at 2.6 Å", "TbMg ends, before relaxing and in one cell of its face, in Tb, Mg at 1.9 Å", "the potential has no spin, and was given Mg in place of Mn and Y in place of Tb"], "other_endings": ["in the same DFT with TbMg ending in Mg, Tb at 1.9 Å, which ranks 0.97 J/m² behind: electron barrier 1.19 eV, hole barrier 1.63 eV, dipole −0.21 eV and work of separation 1.00 J/m², with a bare work function of 3.49 eV for TbMg and Mg–S nearest across (its joined cell's furthest atom, of Mg, moved 0.21 Å)"], "bonding": "shortest distance across 2.67 Å (Tb–S, the film's atom first); contacts within 1.17 times their covalent radii and 0.7 Å of both atoms' shortest: Tb–S 7.6 per nm² at 2.67 Å", "magnetism": ["bulk MnS is antiferromagnetic, with 4.3 µB on Mn, which came lowest from 3 collinear starts in VASP's r²SCAN before it was relaxed, by 76 meV for each magnetic atom; longer and non-collinear orders weren't tried, and the real crystal's may differ", "in our DFT code's spheres, which differ from VASP's, its magnetic atoms nearest the interface have 4.2 µB on Mn, against 4.3 µB on Mn at the bare face; inside the slab they have 4.3 µB on Mn", "MnS's cells are counted as magnetic ones, and its slab's moments needn't cancel", "with spins started as in the bulk, the joined cell has −0.1 µB, and its parts 0.0"], "moments_of_the_structures_atoms_bohr_magnetons": [4.29, 0.03, -4.29, -0.03, 4.3, -0.01, -4.3, 0.01, 4.29, 0.0, -4.29, -0.0, 4.28, -0.0, -4.28, 0.0, 4.29, -0.0, -4.29, 0.0, 4.28, -0.0, -4.28, 0.0, 4.18, -0.03, -4.24, 0.02, -0.01, -0.13, 0.0, 0.12, -0.0, -0.13, 0.02, 0.08, -0.01, -0.13, 0.01, 0.13, 0.0, -0.13, 0.0, 0.07], "structure": {"cell_A": [[3.646, 0.0, 0.0], [0.0, 7.261, 0.0], [0.0, 0.0, 46.08]], "symbols": "Mn S Mn S Mn S Mn S Mn S Mn S Mn S Mn S Mn S Mn S Mn S Mn S Mn S Mn S Mg Tb Mg Tb Mg Tb Mg Tb Mg Tb Mg Tb Mg Tb Mg Tb", "substrate_atoms": 28, "positions_from_the_learned_potential_A": [[3.64, 3.57, 7.03], [1.82, 5.38, 6.84], [3.64, 7.2, 7.03], [1.82, 1.75, 6.84], [1.82, 5.38, 9.46], [3.65, 7.2, 9.54], [1.82, 1.75, 9.46], [3.65, 3.57, 9.55], [0.0, 7.2, 12.12], [1.82, 1.75, 12.12], [0.0, 3.57, 12.12], [1.82, 5.38, 12.12], [1.82, 1.77, 14.69], [0.0, 3.58, 14.69], [1.82, 5.4, 14.69], [0.0, 7.21, 14.69], [0.0, 3.6, 17.26], [1.82, 5.41, 17.26], [-0.0, 7.23, 17.26], [1.82, 1.78, 17.26], [1.82, 5.41, 19.8], [0.0, 7.23, 19.91], [1.82, 1.78, 19.8], [0.0, 3.6, 19.91], [0.0, 7.23, 22.51], [1.82, 1.79, 22.46], [0.0, 3.6, 22.51], [1.83, 5.42, 22.46], [0.0, 7.23, 39.24], [1.82, 1.79, 37.18], [0.0, 7.23, 35.16], [1.82, 1.79, 33.15], [0.0, 7.23, 31.15], [1.82, 1.79, 29.14], [3.65, 7.23, 27.12], [1.8, 1.79, 25.1], [0.0, 3.6, 39.24], [1.82, 5.42, 37.18], [0.0, 3.6, 35.16], [1.82, 5.42, 33.15], [0.0, 3.6, 31.15], [1.82, 5.42, 29.14], [3.64, 3.6, 27.12], [1.84, 5.42, 25.1]], "relaxed_positions_A": [[3.64, 3.57, 7.03], [1.82, 5.38, 6.84], [3.64, 7.2, 7.03], [1.82, 1.75, 6.84], [1.82, 5.38, 9.46], [3.65, 7.2, 9.54], [1.82, 1.75, 9.46], [3.65, 3.57, 9.55], [0.0, 7.2, 12.12], [1.82, 1.75, 12.12], [0.0, 3.57, 12.12], [1.82, 5.38, 12.12], [1.82, 1.77, 14.69], [0.0, 3.58, 14.69], [1.82, 5.4, 14.69], [0.0, 7.21, 14.69], [0.0, 3.6, 17.26], [1.82, 5.41, 17.26], [0.0, 7.23, 17.26], [1.82, 1.78, 17.26], [1.82, 5.41, 19.85], [-0.0, 7.23, 19.87], [1.82, 1.79, 19.85], [0.0, 3.6, 19.89], [-0.0, 7.25, 22.46], [1.82, 1.78, 22.41], [-0.0, 3.62, 22.55], [1.82, 5.44, 22.41], [-0.0, 7.23, 39.14], [1.82, 1.79, 37.08], [0.0, 7.23, 35.05], [1.82, 1.79, 33.05], [-0.0, 7.23, 31.05], [1.82, 1.79, 29.05], [3.64, 7.24, 27.05], [1.84, 1.79, 25.08], [-0.0, 3.6, 39.14], [1.82, 5.42, 37.08], [0.0, 3.6, 35.05], [1.82, 5.42, 33.05], [-0.0, 3.6, 31.05], [1.82, 5.42, 29.05], [3.64, 3.61, 27.05], [1.8, 5.42, 25.08]], "largest_force_eV_per_A": 0.058}, "run_times": ["structure search with the learned potential PET-MAD and D3 (44 atoms): 111 s on 16 vCPUs (AMD EPYC).", "r²SCAN+rVV10 potentials and edges of a bulk crystal in our DFT code (4 atoms): 8 s on 16 vCPUs (AMD EPYC).", "HSE06 band edges of a bulk crystal in our DFT code (4 atoms): 10 s on 16 vCPUs (Intel Xeon).", "r²SCAN+rVV10 relaxation of a slab in our DFT code, 5 runs (16 to 44 atoms): 20 to 709 s each on 16 vCPUs (AMD EPYC, Intel Xeon).", "r²SCAN+rVV10 single point of a slab in our DFT code, 4 runs (16 to 44 atoms): 15 to 618 s each on 16 vCPUs (AMD EPYC, Intel Xeon).", "r²SCAN+rVV10 single point of a slab in our DFT code (44 atoms): 1,318 s on 16 vCPUs (AMD EPYC)."]}